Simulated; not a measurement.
{"series": "Adsorption of the methylchlorosilanes on Si(111), with one H on each top Si atom", "what_changes": "the number of Cl", "about": "These values are gathered from the members' own records, and the series may have further members that aren't given here. A pair of members is compared in the methods that have both. The methods disagree on it if two put it in opposite orders, each by more than any stated margin, and it's otherwise too close to tell if one is within that margin. Signs are counted likewise. A percentage is null where the mean size is within the margin. Agreement between methods doesn't show that they're right.", "quantities": [{"quantity": "adsorption energy, in eV", "methods_and_checks": ["Plane-wave PAW DFT, with one adsorbate in a periodic slab's cell. A learned potential proposed the poses, r²SCAN+rVV10 relaxed the best, and the other functionals took its lowest structure, which they relaxed again on metals and left as it was elsewhere, so another form may be lower in them. Each value is for the lowest structure found in which the adsorbate stays whole, counted from the clean slab and the free adsorbate, and is negative for binding. A member that reacted in every start, or in effect in its lowest structure, is missing. Reactions weren't searched for and no barrier was calculated, so a member with no remark on a lower product may be only metastable too. Members can also differ in their cell, as each one's coverage shows, and unlike surfaces in their slab's thickness and in how fully they're ended."], "members": [{"member": "SiMe4", "note": "0.9 per nm²; no bond to the surface; its class is unchecked against measurements", "r²SCAN+rVV10": -0.26, "rev-vdW-DF2": -0.28, "RPBE-D3": -0.29, "HSE06-D3": -0.38, "ωB97M-V": -0.34}, {"member": "SiMe3Cl", "note": "0.9 per nm²; no bond to the surface; its class is unchecked against measurements", "r²SCAN+rVV10": -0.27, "rev-vdW-DF2": -0.29, "RPBE-D3": -0.3, "HSE06-D3": -0.4, "ωB97M-V": -0.35}, {"member": "SiMe2Cl2", "note": "0.9 per nm²; no bond to the surface; its class is unchecked against measurements", "r²SCAN+rVV10": -0.27, "rev-vdW-DF2": -0.29, "RPBE-D3": -0.3, "HSE06-D3": -0.4, "ωB97M-V": -0.35}, {"member": "SiMeCl3", "note": "0.9 per nm²; no bond to the surface; its class is unchecked against measurements", "r²SCAN+rVV10": -0.27, "rev-vdW-DF2": -0.29, "RPBE-D3": -0.3, "HSE06-D3": -0.41, "ωB97M-V": -0.35}, {"member": "SiCl4", "note": "0.9 per nm²; no bond to the surface; its class is unchecked against measurements", "r²SCAN+rVV10": -0.26, "rev-vdW-DF2": -0.28, "RPBE-D3": -0.29, "HSE06-D3": -0.41, "ωB97M-V": -0.34}], "agreement": {"margin": 0.05, "all methods": {"on_each_member's_sign": {"agree": 5, "disagree": 0}, "on_each_pair's_order": {"agree": 0, "disagree": 0, "too_close_to_tell": 10}}, "rev-vdW-DF2 against r²SCAN+rVV10": {"on_each_member's_sign": {"agree": 5, "disagree": 0}, "on_each_pair's_order": {"agree": 0, "disagree": 0, "too_close_to_tell": 10}, "mean_difference": -0.02, "mean_absolute_difference_as_percent_of_the_mean_size": 7.5, "mean_absolute_difference_in_changes_between_members_as_percent_of_their_mean_size": null}, "RPBE-D3 against r²SCAN+rVV10": {"on_each_member's_sign": {"agree": 5, "disagree": 0}, "on_each_pair's_order": {"agree": 0, "disagree": 0, "too_close_to_tell": 10}, "mean_difference": -0.03, "mean_absolute_difference_as_percent_of_the_mean_size": 11.3, "mean_absolute_difference_in_changes_between_members_as_percent_of_their_mean_size": null}, "HSE06-D3 against r²SCAN+rVV10": {"on_each_member's_sign": {"agree": 5, "disagree": 0}, "on_each_pair's_order": {"agree": 0, "disagree": 0, "too_close_to_tell": 10}, "mean_difference": -0.134, "mean_absolute_difference_as_percent_of_the_mean_size": 50.4, "mean_absolute_difference_in_changes_between_members_as_percent_of_their_mean_size": null}, "ωB97M-V against r²SCAN+rVV10": {"on_each_member's_sign": {"agree": 5, "disagree": 0}, "on_each_pair's_order": {"agree": 0, "disagree": 0, "too_close_to_tell": 10}, "mean_difference": -0.08, "mean_absolute_difference_as_percent_of_the_mean_size": 30.1, "mean_absolute_difference_in_changes_between_members_as_percent_of_their_mean_size": null}}}]}